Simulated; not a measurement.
{"property": "energy of slip along a plane", "host": "SiC", "host_structure": "zinc-blende", "slip": "slip by 1/2[1 -1 0] on (1 1 1), in the shuffle set", "condition": "+2% of biaxial strain", "series": ["The slip by 1/2[1 -1 0] on (1 1 1), in the shuffle set in zinc-blende SiC, by biaxial strain"], "definition": "It's the generalised stacking-fault energy: the excess over the perfect crystal, for each unit of area, as the crystal above a plane slips on that below. Its highest value is the unstable fault energy, and isn't a dislocation's Peierls barrier. On the straight path the atoms and the cell relax only along the normal. Its second half mirrors its first. On the free path they also relax sideways, at right angles to the vector. No atom relaxes along the vector, and the plane keeps its smallest cell, so a lower route may exist. The strain lies in the fault's plane, and the crystal is free along the normal.", "method": "r²SCAN, with plane waves and PAW, in a leaning periodic cell of 18 atoms with no vacuum, and one slip plane in its 23 Å. The learned potential PET-MAD mapped 121 shifts, up to 1.1 Å to either side of the straight path, in the unstrained neutral crystal. Its lowest route gave the free path's starts. The plane waves faded out smoothly about a cutoff of 390 eV, with Gaussian smearing of 0.05 eV, and energies are taken to zero width. It was relaxed on 9×9×1 (generalised) k-points, and its energy is on 15×15×1 (generalised). The DFT code's search for lower electronic states ran on each final structure, and included magnetic ones. HSE06, PBEsol and LDA repeated the highest points as single points on r²SCAN's structures, at 390, 390 and 390 eV. The structures were scaled by 1.000 for PBEsol and 0.994 for LDA, which brings the pure host to that functional's own volume. HSE06 took the coarser mesh, and its energies add r²SCAN's change from that to the finer one. There is no spin–orbit coupling, and no vibration or temperature. Neighbours are listed out to 2.30 Å, or to 1.22 times the nearest one's distance if that is more.", "known_errors": "The energy of slip hasn't been checked against measurements. Cells half as long again moved six curves' tops by 0.3% on average. A search on a wider grid, with about four times the points, found no lower unbroken path for any of 20 curves drawn at random. The effect of strain or of carriers hasn't been checked against measurements.", "geometry_r2SCAN": {"vector_in_the_printed_cells_ang": [1.571, -2.721, 0.0], "its_length_ang": 3.142, "gap_between_the_atomic_planes_ang": 1.889}, "straight_path": {"highest_energy_mJ_per_m2": {"r2SCAN": 4201, "HSE06": 4293, "PBEsol": 3776, "LDA": 3898}, "agreement": "The methods agree on the sign. They span 517, or 13% of their mean size.", "its_share_of_the_vector": 0.5, "steepest_slope_r2SCAN_GPa": 43.7, "curve_r2SCAN": {"share_of_the_vector": [0.083, 0.167, 0.25, 0.333, 0.417, 0.5], "energy_mJ_per_m2": [219, 860, 1849, 2976, 3871, 4201], "restoring_stress_GPa": [16.62, 31.93, 42.34, 41.25, 24.76, 0.0], "expansion_along_the_normal_ang": [0.0, 0.01, 0.03, 0.07, 0.1, 0.12], "gap_on_the_mesh_eV": [1.87, 1.62, 1.36, 1.11, 1.06, 1.28], "shortest_distance_across_the_plane_ang": ["Si–C 1.90", "Si–C 1.95", "Si–C 2.03", "Si–C 2.17", "Si–C 2.34", "Si–C 2.52"]}, "at_the_highest_point_r2SCAN": {"on_the_coarser_mesh_mJ_per_m2": 4201, "nearest_inequivalent_atoms": [{"element": "Si", "height_ang": -3.54, "neighbours_ang": "1 C at 1.899, 3 C at 1.915", "bader_charge_e": 2.83}, {"element": "C", "height_ang": -1.64, "neighbours_ang": "1 Si at 1.899, 3 Si at 1.929", "bader_charge_e": -2.77}, {"element": "Si", "height_ang": -0.98, "neighbours_ang": "3 C at 1.929", "bader_charge_e": 2.48}, {"element": "C", "height_ang": 0.98, "neighbours_ang": "3 Si at 1.912", "bader_charge_e": -2.56}, {"element": "Si", "height_ang": 1.59, "neighbours_ang": "1 C at 1.901, 3 C at 1.912", "bader_charge_e": 2.83}, {"element": "C", "height_ang": 3.49, "neighbours_ang": "1 Si at 1.901, 3 Si at 1.914", "bader_charge_e": -2.83}], "cell_ang": [[3.142, 0.0, 0.0], [1.571, 2.721, 0.0], [-0.786, 1.361, 22.676]], "atoms_ang": ["C 1.571 0.907 0.877", "Si 3.142 1.814 1.490", "C 3.142 1.814 3.383", "Si 1.571 2.721 3.996", "C 1.571 2.721 5.890", "Si 1.571 0.907 6.502", "C 1.571 0.907 8.401", "Si 3.142 1.814 9.057", "C 2.357 3.175 11.025", "Si 2.357 1.361 11.628", "C 2.357 1.361 13.529", "Si 0.786 2.268 14.141", "C 0.786 2.268 16.034", "Si 2.357 3.175 16.648", "C 2.357 3.175 18.541", "Si 2.357 1.361 19.154", "C 2.357 1.361 21.047", "Si 0.786 2.268 21.660"]}}, "free_path": {"highest_energy_mJ_per_m2": {"r2SCAN": 3881, "HSE06": 3926, "PBEsol": 3432, "LDA": 3542}, "agreement": "The methods agree on the sign. They span 494, or 13% of their mean size.", "its_share_of_the_vector": 0.5, "curve_r2SCAN": {"share_of_the_vector": [0.083, 0.167, 0.25, 0.333, 0.417, 0.5, 0.583, 0.667, 0.75, 0.833, 0.917], "energy_mJ_per_m2": [217, 843, 1778, 2810, 3600, 3881, 3600, 2810, 1778, 843, 217], "restoring_stress_GPa": [16.44, 30.7, 39.42, 37.16, 21.3, 0.0, -21.3, -37.16, -39.42, -30.7, -16.44], "expansion_along_the_normal_ang": [0.0, 0.01, 0.01, 0.02, 0.04, 0.06, 0.04, 0.02, 0.01, 0.01, 0.0], "move_to_the_side_ang": [-0.02, -0.08, -0.17, -0.27, -0.37, -0.42, -0.37, -0.27, -0.17, -0.08, -0.02], "gap_on_the_mesh_eV": [1.88, 1.63, 1.37, 1.21, 1.32, 1.38, 1.32, 1.21, 1.37, 1.63, 1.88], "shortest_distance_across_the_plane_ang": ["Si–C 1.90", "Si–C 1.94", "Si–C 2.02", "Si–C 2.14", "Si–C 2.31", "Si–C 2.49", "Si–C 2.31", "Si–C 2.14", "Si–C 2.02", "Si–C 1.94", "Si–C 1.90"]}, "at_the_highest_point_r2SCAN": {"on_the_coarser_mesh_mJ_per_m2": 3881, "nearest_inequivalent_atoms": [{"element": "Si", "height_ang": -3.49, "neighbours_ang": "1 C at 1.895, 3 C at 1.916", "bader_charge_e": 2.84}, {"element": "C", "height_ang": -1.6, "neighbours_ang": "1 Si at 1.887, 1 Si at 1.895, 2 Si at 1.947", "bader_charge_e": -2.78}, {"element": "Si", "height_ang": -0.95, "neighbours_ang": "1 C at 1.887, 2 C at 1.947", "bader_charge_e": 2.53}, {"element": "C", "height_ang": 0.95, "neighbours_ang": "1 Si at 1.898, 2 Si at 1.927", "bader_charge_e": -2.59}, {"element": "Si", "height_ang": 1.57, "neighbours_ang": "2 C at 1.897, 2 C at 1.927", "bader_charge_e": 2.84}, {"element": "C", "height_ang": 3.47, "neighbours_ang": "1 Si at 1.896, 3 Si at 1.915", "bader_charge_e": -2.84}], "cell_ang": [[3.142, 0.0, 0.0], [1.571, 2.721, 0.0], [-1.149, 1.15, 22.612]], "atoms_ang": ["C 1.573 0.908 0.912", "Si 3.144 1.815 1.527", "C 3.144 1.815 3.418", "Si 1.573 2.722 4.033", "C 1.575 2.723 5.925", "Si 1.576 0.910 6.539", "C 1.534 0.886 8.433", "Si 3.068 1.771 9.082", "C 1.998 2.967 10.983", "Si 1.980 1.143 11.604", "C 1.997 1.153 13.500", "Si 0.425 2.059 14.113", "C 0.426 2.060 16.006", "Si 1.997 2.967 16.620", "C 1.996 2.967 18.512", "Si 1.996 1.153 19.126", "C 1.996 1.152 21.018", "Si 0.425 2.059 21.633"]}}, "perfect_crystal_r2SCAN": {"space_group": "F-43m (216)", "unstrained_cell_to_which_the_indices_refer": {"a_ang": 4.356, "b_ang": 4.356, "c_ang": 4.356, "alpha": 90.0, "beta": 90.0, "gamma": 90.0}, "bulk_modulus_at_fixed_shape_and_sites_GPa": 227, "unstrained_gap_eV": 1.72, "stress_xx_yy_zz_GPa_tension_positive": [11.3, 11.3, 0.0], "atoms": [{"element": "C", "neighbours_ang": "1 Si at 1.889, 3 Si at 1.916", "bader_charge_e": -2.85}, {"element": "Si", "neighbours_ang": "1 C at 1.889, 3 C at 1.916", "bader_charge_e": 2.85}]}, "run_times": ["r²SCAN relaxation of the perfect crystal, in the DFT code (2 atoms): 8 s on 8 vCPUs (AMD EPYC).", "a search of paths of slip on the learned potential PET-MAD (10 atoms): 26 s on 16 vCPUs (Intel Xeon).", "r²SCAN single points of the perfect crystal, in the DFT code (18 atoms): 18 s on 8 vCPUs (Intel Xeon).", "r²SCAN relaxations and single points along a slip, in the DFT code, 3 runs (18 atoms): 49 to 719 s each on 16 vCPUs (Intel Xeon).", "HSE06 single points on r²SCAN's structures, in the DFT code (18 atoms): 133 s on 16 vCPUs (AMD EPYC 9755).", "PBEsol search for the perfect crystal's volume, in the DFT code (2 atoms): 3 s on 8 vCPUs (AMD EPYC).", "PBEsol single points on r²SCAN's structures, in the DFT code (18 atoms): 61 s on 16 vCPUs (Intel Xeon).", "LDA search for the perfect crystal's volume, in the DFT code (2 atoms): 4 s on 8 vCPUs (AMD EPYC).", "LDA single points on r²SCAN's structures, in the DFT code (18 atoms): 17 s on 16 vCPUs (AMD EPYC 9R45)."]}